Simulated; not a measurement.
{"property": "local vibrational modes of a defect", "host": "wurtzite GaN", "formula": "GaN", "defect": "B on a site of Ga paired with an interstitial N", "symbol": "B_Ga–N_i", "charge": "0", "space_group_of_the_host": "P6_3mc", "series": ["Local modes of an interstitial N paired with another defect, in wurtzite GaN", "Local modes of B_Ga–N_i in wurtzite GaN, by charge", "Local modes of B_Ga–N_i(0) across hosts"], "method": "Every value is calculated by DFT, and not measured, in the plane-wave PAW program VASP 6.6.1, and is in the meta-GGA r²SCAN unless it's under another method's name. The cell has 72 sites, on the lattice of r²SCAN in our DFT code, with one mean-value k-point, a cutoff of 500 eV and the PAW files B_GW, Ga_d_GW and N_GW_new. Each run began with a rough one in PBEsol. The form and spin that it starts from were the lowest at this charge in HSE06, in a search of many sites, shapes and spins in our DFT code, on an earlier build, in which this charge is stable for some Fermi levels. That leaves out states whose carrier spreads into the host's bands. Such a search misses a lower form in about 4% of cases. r²SCAN relaxed that start, and moved each light atom (N#1 and B#2) by ±0.02 Å along three axes. The other force constants began as the perfect supercell's in r²SCAN, with guessed springs for new bonds. Those that a local mode needs were then calculated, by further moves along it, until at least 95% of it lay along calculated moves. That analysis is by our own code. To compare methods, the screened hybrid HSE06 and the GGAs PBEsol and RPBE were each set to relax the defect in that cell, and to move it there along the highest of those modes, up to three (only the highest of a degenerate set), allowing for a small change in their shape. All keep that one lattice. Each method's own would change its values. There is no dispersion term, spin–orbit coupling, temperature or zero-point expansion of the lattice.", "lab_check": "For modes of heavier atoms, r²SCAN passed a check against 45 measured lines in semiconductors, with none in an oxide. It found no mode for one. Its harmonic values of the rest were 2.0% off on average and 9% at worst, and its changes between defects in one host were 8% off, with the right sign in 269 of the 270 that were over 3%. HSE06 was about 2% off, and PBEsol and RPBE 3 to 4% too low. Over both H and heavier atoms, 45 isotope shifts were 4.6% off. Most of the measured lines were read in abstracts, reviews and tables, and no mode in a gap of the host's bands was among them.", "known_error": "In 95 defects in oxides, nitrides and other crystals with wide gaps, a cell of about twice this size changed local modes by 0.5% on average and 2.6% at most, but for one that relaxed otherwise. A 2×2×2 k-mesh changed those of about 120 defects by 0.2% on average and 3% at most. Harder PAW files at 950 eV changed 115 defects' modes by 0.5% on average and 7% at most. Moving every atom changed three defects' by at most 0.2%. A mode near a band's edge can count as local in one cell and not in another, and one can be missed if it's weakly localised, above all in a gap, or if it lies mostly on a displaced neighbour. Under 1,000 cm⁻¹ HSE06's values, which come from its forces, are now and then rough. ", "definitions": "A local mode here lies outside the perfect crystal's phonon bands (over 1% above their top, or in a gap and 2.5% clear of them), and has at least 30% of its kinetic energy on the light atoms and their neighbours. The defect's other atoms may have modes of their own, which are given apart, and only where they were calculated and lie over 2% above the bands. The point group is that of the atoms within about 3 Å of the defect, to 0.05 Å. Modes that it makes degenerate are given as one, at their mean, since the cell's shape and its k-points can split them, and can lower the point group too. Wavenumbers are harmonic unless they're called anharmonic, and are for each element's commonest isotope. Whether a mode shows in infrared absorption or Raman scattering isn't calculated. A light atom's force constants and own wavenumbers are with every other atom held, along its three principal axes, and aren't lines of a spectrum. Its quartiles are those of the wavenumbers among which its kinetic energy along that axis is shared once all atoms move. Inside the host's bands these are rough, since they rest mostly on the perfect crystal's force constants, and are no sharp lines. A small v is a vacancy.", "structure_in_r²SCAN": {"shape": "One N lies between the sites, with 1 N at 1.36 Å, 1 B at 1.50 Å and 1 Ga at 2.17 Å. One B lies 0.34 Å from a 4-fold site of Ga, with 4 N at 1.50 to 1.66 Å. Those two atoms are 1.50 Å apart.", "point_group": "Cs", "atoms_Å": {"N#1": "0.000 0.000 0.000", "B#2": "-1.291 0.758 -0.009", "N#3": "0.819 -0.465 -0.984", "N#4": "-2.483 -0.131 -0.703", "N#5": "-1.115 2.239 -0.701", "N#6": "-1.308 0.774 1.648", "Ga#7": "0.432 -0.235 2.116", "Ga#8": "0.565 -0.316 -2.903"}, "largest_force_left_eV/Å": 0.01}, "electrons_in_r²SCAN": {"net_spin_μB": 1, "moments_in_the_atoms'_spheres_μB": {"N#1": 0.47, "N#3": 0.17}, "least_gap_within_one_spin_at_the_k_point_eV": 1.67, "energies_of_other_net_spins_above_it_unrelaxed_eV": {"3 μB": 3.08}}, "top_of_the_host's_phonon_bands_in_r²SCAN": "742 cm⁻¹, from the force constants of a perfect cell of 156 sites. Those lack the long-range field of the longest longitudinal optical waves, which may lie higher, or in a gap. Without that field a gap among the optical bands can also close, and a mode in it then isn't listed.", "local_modes": [{"r²SCAN_wavenumber_cm⁻¹": 1295, "degeneracy": 1, "lies": "75% above the host's phonon bands", "motion": "N#1 moves to and fro between N#3 and B#2, lengthening one distance as it shortens the other: an asymmetric stretch.", "shares_of_its_kinetic_energy": {"N#1": 0.61, "N#3": 0.29, "B#2": 0.1}, "moves_for_a_longest_of_1": {"N#1": "-0.73 0.43 0.53", "B#2": "0.39 -0.23 0.01", "N#3": "0.39 -0.22 -0.53", "N#6": "0.03 -0.02 -0.08"}, "changes_of_bonds_with_those_moves": {"N#1–N#3": 1.66, "N#1–B#2": -1.29, "N#1–Ga#7": -0.33, "B#2–N#4": 0.16, "B#2–N#5": 0.16}, "direction_of_N#1's_move": "58° from the c axis", "isotopes_in_r²SCAN": [{"change": "¹⁵N in place of ¹⁴N at N#1", "wavenumber_cm⁻¹": 1269, "shift_cm⁻¹": -26.3}, {"change": "¹⁰B in place of ¹¹B at B#2", "wavenumber_cm⁻¹": 1302, "shift_cm⁻¹": 6.7}, {"change": "¹⁵N in place of ¹⁴N at N#3", "wavenumber_cm⁻¹": 1283, "shift_cm⁻¹": -12.3}], "by_method_cm⁻¹": {"r²SCAN": 1295, "HSE06": 1359, "PBEsol": 1292, "RPBE": 1283}, "methods'_range_as_%_of_their_mean": 5.8}, {"r²SCAN_wavenumber_cm⁻¹": 957, "degeneracy": 1, "lies": "29% above the host's phonon bands", "motion": "It's shared by N#1 and B#2.", "shares_of_its_kinetic_energy": {"B#2": 0.59, "N#1": 0.17, "N#3": 0.17, "N#6": 0.03}, "moves_for_a_longest_of_1": {"N#1": "0.19 -0.12 0.42", "B#2": "-0.86 0.51 -0.03", "N#3": "0.18 -0.10 -0.43", "N#4": "0.09 -0.10 -0.02", "N#5": "0.13 -0.03 -0.02", "N#6": "0.16 -0.09 -0.05"}, "changes_of_bonds_with_those_moves": {"N#1–N#3": 0.6, "N#1–B#2": 1.23, "N#1–Ga#7": -0.46, "B#2–N#4": -0.37, "B#2–N#5": -0.38}, "direction_of_B#2's_move": "88° from the c axis", "isotopes_in_r²SCAN": [{"change": "¹⁵N in place of ¹⁴N at N#1", "wavenumber_cm⁻¹": 952, "shift_cm⁻¹": -5.3}, {"change": "¹⁰B in place of ¹¹B at B#2", "wavenumber_cm⁻¹": 984, "shift_cm⁻¹": 27.5}, {"change": "¹⁵N in place of ¹⁴N at N#3", "wavenumber_cm⁻¹": 952, "shift_cm⁻¹": -5.4}], "by_method_cm⁻¹": {"r²SCAN": 957, "HSE06": 981, "PBEsol": 947, "RPBE": 948}, "methods'_range_as_%_of_their_mean": 3.6}, {"r²SCAN_wavenumber_cm⁻¹": 794, "degeneracy": 1, "lies": "7% above the host's phonon bands", "shares_of_its_kinetic_energy": {"N#6": 0.28, "B#2": 0.24, "N#1": 0.16, "N#3": 0.08, "N#4": 0.07, "N#5": 0.07}, "moves_for_a_longest_of_1": {"N#1": "0.49 -0.31 0.44", "B#2": "0.33 -0.14 -0.94", "N#3": "-0.11 0.07 -0.51", "N#4": "-0.41 -0.03 0.24", "N#5": "-0.19 0.36 0.23", "N#6": "-0.58 0.31 0.70"}, "changes_of_bonds_with_those_moves": {"N#1–N#3": 0.2, "N#1–B#2": 0.24, "N#1–Ga#7": -0.58, "B#2–N#6": 1.65}, "direction_of_B#2's_move": "21° from the c axis", "isotopes_in_r²SCAN": [{"change": "¹⁵N in place of ¹⁴N at N#1", "wavenumber_cm⁻¹": 790, "shift_cm⁻¹": -4.1}, {"change": "¹⁰B in place of ¹¹B at B#2", "wavenumber_cm⁻¹": 806, "shift_cm⁻¹": 11.1}, {"change": "¹⁵N in place of ¹⁴N at N#6", "wavenumber_cm⁻¹": 789, "shift_cm⁻¹": -5.7}], "by_method_cm⁻¹": {"r²SCAN": 794, "HSE06": 809, "PBEsol": 786, "RPBE": 792}, "methods'_range_as_%_of_their_mean": 2.9}, {"r²SCAN_wavenumber_cm⁻¹": 786, "degeneracy": 1, "lies": "6% above the host's phonon bands, but so near them that the longest longitudinal optical waves, which the cell lacks, may reach it", "shares_of_its_kinetic_energy": {"N#6": 0.55, "B#2": 0.21, "N#5": 0.02, "N#4": 0.02}, "moves_for_a_longest_of_1": {"N#1": "0.08 0.11 0.00", "B#2": "-0.35 -0.61 -0.01", "N#4": "0.06 0.12 -0.15", "N#5": "0.08 0.12 0.15", "N#6": "0.47 0.88 0.03"}, "changes_of_bonds_with_those_moves": {"B#2–N#4": -0.63, "B#2–N#5": 0.63}, "direction_of_B#2's_move": "89° from the c axis", "isotopes_in_r²SCAN": [{"change": "¹⁰B in place of ¹¹B at B#2", "wavenumber_cm⁻¹": 795, "shift_cm⁻¹": 9.2}, {"change": "¹⁵N in place of ¹⁴N at N#6", "wavenumber_cm⁻¹": 773, "shift_cm⁻¹": -13.6}]}, {"r²SCAN_wavenumber_cm⁻¹": 754, "degeneracy": 1, "lies": "2% above the host's phonon bands, but so near them that the longest longitudinal optical waves, which the cell lacks, may reach it", "shares_of_its_kinetic_energy": {"N#6": 0.34, "B#2": 0.18, "N#3": 0.1, "N#5": 0.09, "N#4": 0.09, "N#1": 0.05}, "moves_for_a_longest_of_1": {"N#1": "0.05 -0.04 -0.39", "B#2": "-0.07 0.06 0.82", "N#3": "0.29 -0.16 -0.41", "N#4": "-0.01 -0.06 -0.50", "N#5": "0.04 0.03 -0.51", "N#6": "-0.53 0.27 0.80"}, "changes_of_bonds_with_those_moves": {"N#1–N#3": 0.21, "N#1–B#2": 0.15, "N#1–Ga#7": 0.35, "B#2–N#4": 0.58, "B#2–N#5": 0.54}, "isotopes_in_r²SCAN": [{"change": "¹⁵N in place of ¹⁴N at N#1", "wavenumber_cm⁻¹": 753, "shift_cm⁻¹": -1.3}, {"change": "¹⁰B in place of ¹¹B at B#2", "wavenumber_cm⁻¹": 760, "shift_cm⁻¹": 5.9}, {"change": "¹⁵N in place of ¹⁴N at N#6", "no_value": "It then mixes with other modes, or no longer counts as local."}]}, {"r²SCAN_wavenumber_cm⁻¹": 481, "degeneracy": 1, "lies": "in the gap between the host's phonon bands, from 342 to 538 cm⁻¹", "motion": "It's mostly a motion of other atoms, with under a tenth of its kinetic energy on N#1 and B#2.", "shares_of_its_kinetic_energy": {"N#3": 0.41, "N#5": 0.14, "N#4": 0.14, "B#2": 0.08}, "moves_for_a_longest_of_1": {"N#1": "-0.01 0.05 -0.03", "B#2": "-0.28 -0.42 -0.03", "N#3": "-0.52 -0.85 -0.02", "N#4": "-0.20 -0.54 0.04", "N#5": "-0.41 -0.43 -0.05", "N#6": "-0.06 -0.13 0.02", "Ga#8": "0.03 0.04 0.01"}, "isotopes_in_r²SCAN": [{"change": "¹⁰B in place of ¹¹B at B#2", "wavenumber_cm⁻¹": 483, "shift_cm⁻¹": 2.0}, {"change": "¹⁵N in place of ¹⁴N at N#3", "wavenumber_cm⁻¹": 476, "shift_cm⁻¹": -4.9}]}, {"r²SCAN_wavenumber_cm⁻¹": 470, "degeneracy": 1, "lies": "in the gap between the host's phonon bands, from 342 to 538 cm⁻¹", "shares_of_its_kinetic_energy": {"N#1": 0.26, "N#6": 0.23, "N#3": 0.12, "B#2": 0.08, "N#5": 0.06, "N#4": 0.05}, "moves_for_a_longest_of_1": {"N#1": "-0.55 0.39 -0.74", "B#2": "-0.45 0.15 -0.40", "N#3": "-0.31 0.45 -0.38", "N#4": "-0.43 0.14 0.04", "N#5": "-0.42 0.20 0.02", "N#6": "0.60 -0.38 0.60", "Ga#8": "-0.01 -0.01 0.12"}, "changes_of_bonds_with_those_moves": {"N#1–N#3": -0.13, "N#1–B#2": -0.21, "N#1–Ga#7": 0.88, "B#2–N#4": -0.2, "B#2–N#5": -0.13, "B#2–N#6": 0.99}, "direction_of_N#1's_move": "43° from the c axis", "isotopes_in_r²SCAN": [{"change": "¹⁵N in place of ¹⁴N at N#1", "wavenumber_cm⁻¹": 466, "shift_cm⁻¹": -4.2}, {"change": "¹⁰B in place of ¹¹B at B#2", "wavenumber_cm⁻¹": 472, "shift_cm⁻¹": 1.7}]}, {"r²SCAN_wavenumber_cm⁻¹": 462, "degeneracy": 1, "lies": "in the gap between the host's phonon bands, from 342 to 538 cm⁻¹", "shares_of_its_kinetic_energy": {"N#3": 0.33, "B#2": 0.15, "N#4": 0.14, "N#5": 0.13, "N#1": 0.03, "N#6": 0.03}, "moves_for_a_longest_of_1": {"N#1": "0.22 0.18 0.09", "B#2": "-0.33 -0.69 0.04", "N#3": "0.55 0.83 0.04", "N#4": "-0.21 -0.62 0.03", "N#5": "-0.30 -0.56 -0.05", "N#6": "-0.21 -0.16 -0.10"}, "changes_of_bonds_with_those_moves": {"N#1–Ga#7": -0.11, "B#2–N#4": -0.12, "B#2–N#5": 0.16, "B#2–N#6": -0.13}, "isotopes_in_r²SCAN": [{"change": "¹⁵N in place of ¹⁴N at N#1", "wavenumber_cm⁻¹": 462, "shift_cm⁻¹": -0.5}, {"change": "¹⁰B in place of ¹¹B at B#2", "wavenumber_cm⁻¹": 465, "shift_cm⁻¹": 2.7}, {"change": "¹⁵N in place of ¹⁴N at N#3", "wavenumber_cm⁻¹": 455, "shift_cm⁻¹": -7.1}]}, {"r²SCAN_wavenumber_cm⁻¹": 416, "degeneracy": 1, "lies": "in the gap between the host's phonon bands, from 342 to 538 cm⁻¹", "shares_of_its_kinetic_energy": {"N#6": 0.35, "B#2": 0.13, "N#1": 0.09, "N#4": 0.09, "N#5": 0.09, "Ga#7": 0.06, "N#3": 0.02}, "moves_for_a_longest_of_1": {"N#1": "-0.15 0.11 -0.49", "B#2": "-0.21 0.14 -0.64", "N#3": "0.13 -0.07 -0.19", "N#4": "-0.19 0.01 -0.47", "N#5": "-0.09 0.19 -0.47", "N#6": "-0.54 0.31 -0.78", "Ga#7": "0.13 -0.08 0.10", "Ga#8": "-0.02 0.02 0.06"}, "changes_of_bonds_with_those_moves": {"N#1–Ga#7": 0.64, "B#2–N#6": -0.14}, "isotopes_in_r²SCAN": [{"change": "¹⁵N in place of ¹⁴N at N#1", "wavenumber_cm⁻¹": 415, "shift_cm⁻¹": -1.5}, {"change": "¹⁰B in place of ¹¹B at B#2", "wavenumber_cm⁻¹": 419, "shift_cm⁻¹": 2.3}, {"change": "¹⁵N in place of ¹⁴N at N#6", "wavenumber_cm⁻¹": 411, "shift_cm⁻¹": -5.2}]}, {"r²SCAN_wavenumber_cm⁻¹": 381, "degeneracy": 1, "lies": "in the gap between the host's phonon bands, from 342 to 538 cm⁻¹", "shares_of_its_kinetic_energy": {"N#3": 0.25, "N#1": 0.19, "N#6": 0.14, "B#2": 0.08, "Ga#8": 0.08}, "moves_for_a_longest_of_1": {"N#1": "0.55 -0.32 -0.58", "B#2": "0.48 -0.27 -0.31", "N#3": "0.77 -0.46 -0.45", "N#4": "0.17 -0.04 0.01", "N#5": "0.12 -0.12 0.01", "N#6": "0.64 -0.37 0.04", "Ga#7": "-0.05 0.03 -0.05", "Ga#8": "-0.08 0.04 0.23"}, "changes_of_bonds_with_those_moves": {"N#1–Ga#7": 0.35, "B#2–N#6": 0.34}, "isotopes_in_r²SCAN": [{"change": "¹⁵N in place of ¹⁴N at N#1", "wavenumber_cm⁻¹": 379, "shift_cm⁻¹": -2.5}, {"change": "¹⁰B in place of ¹¹B at B#2", "wavenumber_cm⁻¹": 383, "shift_cm⁻¹": 1.3}]}], "light_atoms_in_r²SCAN": [{"atom": "N#1", "neighbours_Å": {"N#3": 1.362, "B#2": 1.497, "Ga#7": 2.172}, "principal_axes": [{"axis": "-0.75 0.43 0.51", "force_constant_eV/Å²": 56.9, "own_wavenumber_cm⁻¹": 1051, "quartiles_cm⁻¹": [380, 1300, 1300]}, {"axis": "0.43 -0.27 0.86", "force_constant_eV/Å²": 23.2, "own_wavenumber_cm⁻¹": 671, "quartiles_cm⁻¹": [470, 660, 790]}, {"axis": "0.51 0.86 0.01", "force_constant_eV/Å²": 3.76, "own_wavenumber_cm⁻¹": 270, "quartiles_cm⁻¹": [150, 210, 270]}]}, {"atom": "B#2", "neighbours_Å": {"N#1": 1.497, "N#4": 1.641, "N#5": 1.643, "N#6": 1.657}, "principal_axes": [{"axis": "-0.86 0.50 0.04", "force_constant_eV/Å²": 32.1, "own_wavenumber_cm⁻¹": 891, "quartiles_cm⁻¹": [700, 960, 960]}, {"axis": "0.02 -0.04 1.00", "force_constant_eV/Å²": 16.4, "own_wavenumber_cm⁻¹": 636, "quartiles_cm⁻¹": [530, 620, 750]}, {"axis": "0.50 0.86 0.03", "force_constant_eV/Å²": 14.9, "own_wavenumber_cm⁻¹": 607, "quartiles_cm⁻¹": [480, 590, 680]}]}], "bonds_by_method_Å": {"N#1–N#3": {"r²SCAN": 1.362, "HSE06": 1.351, "PBEsol": 1.358, "RPBE": 1.366}, "B#2–N#1": {"r²SCAN": 1.497, "HSE06": 1.5, "PBEsol": 1.5, "RPBE": 1.501}}, "host_crystal": {"primitive_cell_Å": ["3.1839 0.0000 0.0000", "-1.5920 2.7574 0.0000", "0.0000 0.0000 5.1846"], "supercell_matrices": {"72 sites": [[-2, 1, 1], [2, -1, 1], [3, 3, 1]]}}, "run_times": ["r²SCAN relaxation, force constants and local modes, in VASP, in the small cell (73 atoms): 10,278 s on 16 vCPUs (AMD EPYC).", "HSE06 relaxation and displacements, in VASP, in the small cell (73 atoms): 5,424 s on 32 vCPUs (AMD EPYC).", "PBEsol relaxation and displacements, in VASP, in the small cell (73 atoms): 1,240 s on 16 vCPUs (Intel Xeon).", "RPBE relaxation and displacements, in VASP, in the small cell (73 atoms): 1,479 s on 16 vCPUs (AMD EPYC).", "r²SCAN single point at another spin, in VASP, in the small cell (73 atoms): 207 s on 16 vCPUs (AMD EPYC)."]}